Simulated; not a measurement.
{"material": "amorphous Si₃₉Y₃₄Al₂₇ oxynitride with 39% N", "family": "silicate, aluminate and oxynitride glasses", "design": {"Al": 27, "Mg": 0, "Sr": 0, "La": 0, "Y": 34, "Sc": 0, "Ta": 0, "Ti": 0, "nitrogen": 39}, "nominal_atomic_percent": {"Si": 16.13, "Y": 14.06, "Al": 11.16, "O": 35.78, "N": 22.87}, "method": "One small cell of this glass, which a learned potential quenched from the melt. r²SCAN in the DFT code relaxed the atoms without spin, in a cell whose volume the potential had set, and HSE06 was run on the result. A gap lies between a cell's highest filled and lowest empty levels at Γ, so tail and defect states count. The formation energy is from the elements' crystals and O₂ and N₂ molecules, with no correction. The quench is many orders of magnitude faster than any real melt's, and the glass has no hydrogen or pores, so a deposited film may be denser or lighter. This composition may crystallise, unmix or lose nitrogen when it is really melted.", "check_against_measurements": "None of these values has been checked against measurements.", "atoms_in_the_cell": {"Al": 9, "N": 18, "O": 29, "Si": 13, "Y": 11}, "shows_crystalline_order": false, "formation_energy_ev_per_atom": -2.52, "r2scan_gap_ev": 3.498, "hse06_gap_ev": 4.342, "relaxation": {"converged": true, "steps": 5, "energy_change_ev": -0.095, "largest_force_left_ev_per_angstrom": 0.047}, "structure_from_the_learned_potential": {"cubic_cell_side_angstrom": 10.032, "positions_angstrom": {"Al": [[2.724, 1.387, 9.967], [6.407, 1.538, 9.518], [4.448, 8.209, 7.671], [2.341, 8.0, 2.309], [8.65, 5.908, 8.794], [1.439, 0.705, 7.292], [4.616, 6.035, 3.027], [6.012, 5.921, 8.282], [0.26, 3.972, 6.912]], "N": [[3.183, 3.097, 0.656], [4.307, 0.683, 0.696], [3.364, 6.507, 1.757], [1.207, 8.874, 6.929], [6.517, 5.884, 2.373], [4.301, 2.135, 5.691], [5.493, 2.262, 8.126], [2.852, 1.469, 8.129], [7.703, 4.818, 4.768], [7.062, 6.822, 9.776], [3.472, 7.229, 6.443], [6.575, 9.666, 9.528], [9.85, 0.549, 8.275], [8.894, 8.065, 8.443], [6.867, 1.437, 4.836], [5.448, 6.791, 4.588], [6.206, 7.665, 7.447], [4.005, 8.171, 9.485]], "O": [[1.793, 7.632, 3.965], [1.391, 1.242, 5.609], [8.763, 3.166, 2.878], [8.131, 2.19, 9.603], [9.732, 5.571, 7.394], [6.027, 2.617, 0.942], [4.704, 5.509, 9.434], [9.384, 5.12, 0.204], [2.481, 9.77, 2.801], [9.889, 0.151, 2.89], [0.498, 3.129, 8.561], [2.046, 4.379, 6.739], [0.141, 3.717, 5.067], [5.04, 5.06, 6.817], [3.689, 5.092, 4.374], [5.609, 8.319, 1.609], [1.49, 2.313, 2.975], [7.334, 4.79, 8.186], [0.879, 7.922, 1.346], [4.548, 2.264, 3.1], [8.228, 8.119, 1.723], [8.763, 2.665, 6.926], [7.874, 7.498, 4.365], [2.257, 5.902, 9.41], [4.81, 9.847, 4.275], [8.698, 9.535, 5.967], [1.238, 0.82, 0.757], [9.941, 5.485, 3.062], [4.533, 9.791, 6.927]], "Si": [[9.26, 2.113, 8.421], [4.34, 6.03, 5.64], [5.224, 1.406, 4.406], [3.638, 6.596, 0.058], [7.176, 8.23, 8.738], [4.481, 2.255, 1.438], [4.351, 1.374, 7.242], [5.067, 9.248, 0.353], [9.121, 4.37, 3.954], [9.585, 9.165, 7.294], [1.307, 0.824, 2.422], [6.881, 7.276, 1.377], [6.963, 6.16, 4.097]], "Y": [[9.727, 7.745, 3.329], [7.712, 4.034, 1.148], [2.773, 9.188, 5.111], [6.539, 8.953, 5.415], [9.57, 9.35, 0.398], [1.285, 4.841, 1.196], [6.636, 3.349, 6.391], [9.117, 1.448, 4.674], [3.451, 3.855, 8.444], [2.477, 3.15, 4.776], [1.534, 6.709, 7.413]]}}, "structure_relaxed_by_dft": {"cubic_cell_side_angstrom": 10.032, "positions_angstrom": {"Al": [[2.728, 1.379, 9.961], [6.417, 1.543, 9.495], [4.459, 8.201, 7.667], [2.357, 8.0, 2.31], [8.657, 5.918, 8.783], [1.433, 0.688, 7.299], [4.631, 6.055, 3.036], [6.019, 5.913, 8.277], [0.235, 3.972, 6.909]], "N": [[3.186, 3.086, 0.64], [4.286, 0.673, 0.705], [3.374, 6.513, 1.753], [1.184, 8.861, 6.926], [6.533, 5.895, 2.384], [4.282, 2.125, 5.691], [5.494, 2.237, 8.104], [2.852, 1.46, 8.124], [7.702, 4.83, 4.773], [7.038, 6.815, 9.778], [3.471, 7.208, 6.46], [6.566, 9.67, 9.519], [9.853, 0.551, 8.295], [8.883, 8.058, 8.455], [6.859, 1.429, 4.829], [5.446, 6.806, 4.588], [6.213, 7.654, 7.448], [4.014, 8.167, 9.483]], "O": [[1.825, 7.631, 3.961], [1.369, 1.215, 5.608], [8.756, 3.225, 2.835], [8.133, 2.194, 9.605], [9.73, 5.578, 7.382], [6.015, 2.62, 0.913], [4.703, 5.504, 9.425], [9.389, 5.161, 0.216], [2.484, 9.761, 2.798], [9.909, 0.141, 2.908], [0.48, 3.156, 8.569], [2.025, 4.356, 6.738], [0.103, 3.682, 5.055], [5.05, 5.047, 6.81], [3.704, 5.088, 4.372], [5.614, 8.328, 1.618], [1.493, 2.298, 2.984], [7.342, 4.772, 8.231], [0.898, 7.896, 1.343], [4.564, 2.274, 3.083], [8.243, 8.106, 1.712], [8.77, 2.648, 6.926], [7.881, 7.517, 4.357], [2.262, 5.914, 9.423], [4.801, 9.855, 4.265], [8.68, 9.563, 5.992], [1.247, 0.796, 0.76], [9.98, 5.503, 3.093], [4.533, 9.776, 6.909]], "Si": [[9.265, 2.123, 8.429], [4.352, 6.025, 5.642], [5.216, 1.411, 4.402], [3.654, 6.598, 0.056], [7.168, 8.22, 8.752], [4.483, 2.24, 1.43], [4.347, 1.355, 7.234], [5.069, 9.253, 0.359], [9.116, 4.388, 3.949], [9.57, 9.165, 7.306], [1.318, 0.812, 2.422], [6.881, 7.279, 1.376], [6.973, 6.179, 4.11]], "Y": [[9.741, 7.764, 3.339], [7.676, 4.065, 1.118], [2.775, 9.191, 5.12], [6.531, 8.976, 5.406], [9.567, 9.335, 0.403], [1.267, 4.884, 1.199], [6.637, 3.346, 6.391], [9.113, 1.463, 4.679], [3.455, 3.848, 8.431], [2.472, 3.138, 4.788], [1.532, 6.716, 7.432]]}}, "run_times": ["a learned potential's quench at 7 K/ps in LAMMPS, 4 melts to a run, 4 runs (399 atoms): 3,060 to 6,453 s each on 4 vCPUs (AMD EPYC).", "a learned potential's quench of 6 small cells in LAMMPS (80 atoms): 383 s on 4 vCPUs (AMD EPYC).", "r²SCAN relaxation, 6 runs (80 to 82 atoms): 34 to 59 s each on 16 vCPUs (Intel Xeon).", "r²SCAN single point, 6 runs (80 to 82 atoms): 6 to 14 s each on 16 vCPUs (AMD EPYC, Intel Xeon).", "HSE06 single point, 6 runs (80 to 82 atoms): 20 to 33 s each on 16 vCPUs (Intel Xeon)."]}